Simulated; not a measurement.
{"series": "Ordered monolayers: R = ethyl; bare Ta(110); 4.35 molecules per nm²", "what_changes": "the head", "about": "These values are gathered from the members' own records, and the series may have further members that aren't given here. A pair of members is compared in the methods that have both. The methods disagree on it if two put it in opposite orders, each by more than any stated margin, and it's otherwise too close to tell if one is within that margin. Signs are counted likewise. A percentage is null where the mean size is within the margin. Agreement between methods doesn't show that they're right.", "quantities": [{"quantity": "the energy of the equation, per molecule, in eV", "methods_and_checks": ["Plane-wave PAW DFT in VASP 6.6.1, at 0 K with no vibrations. rev-vdW-DF2 relaxed the structures, and r²SCAN+rVV10, optB88-vdW and BEEF-vdW are single points on those. These calculations missed our marks against measured monolayers, as their changes of work function are off by 69 to 87%, mostly too negative, and their energies are unchecked. A second, harder search of 55 random layers found a packing over 0.1 eV lower for 3 of them, by up to 0.3 eV (16%). It moved their changes of work function, which depend strongly on the packing, by about 0.14 eV (12%) on average, and by up to 1.6 eV."], "members": [{"member": "R–COOH → RCOO* + ½ H₂", "note": "A carboxylate has bent over, and binds through its carbon too, with two single C–O bonds. Its dipole is unlike the upright form's.", "rev-vdW-DF2": -3.41, "r²SCAN+rVV10": -3.82, "optB88-vdW": -3.47, "BEEF-vdW": -2.84}, {"member": "R–PO(OH)₂ → RPO₃H* + ½ H₂", "rev-vdW-DF2": -3.14, "r²SCAN+rVV10": -3.38, "optB88-vdW": -3.37, "BEEF-vdW": -2.79}, {"member": "R–SH → RS* + ½ H₂", "rev-vdW-DF2": -2.87, "r²SCAN+rVV10": -3.16, "optB88-vdW": -2.84, "BEEF-vdW": -2.55}], "agreement": {"margin": 0.1, "all methods": {"on_each_member's_sign": {"agree": 3, "disagree": 0}, "on_each_pair's_order": {"agree": 2, "disagree": 0, "too_close_to_tell": 1}}, "r²SCAN+rVV10 against rev-vdW-DF2": {"on_each_member's_sign": {"agree": 3, "disagree": 0}, "on_each_pair's_order": {"agree": 3, "disagree": 0}, "mean_difference": -0.313, "mean_absolute_difference_as_percent_of_the_mean_size": 10.0, "mean_absolute_difference_in_changes_between_members_as_percent_of_their_mean_size": 31.5}, "optB88-vdW against rev-vdW-DF2": {"on_each_member's_sign": {"agree": 3, "disagree": 0}, "on_each_pair's_order": {"agree": 2, "disagree": 0, "too_close_to_tell": 1}, "mean_difference": -0.0867, "mean_absolute_difference_as_percent_of_the_mean_size": 3.4, "mean_absolute_difference_in_changes_between_members_as_percent_of_their_mean_size": 48.1}, "BEEF-vdW against rev-vdW-DF2": {"on_each_member's_sign": {"agree": 3, "disagree": 0}, "on_each_pair's_order": {"agree": 2, "disagree": 0, "too_close_to_tell": 1}, "mean_difference": 0.413, "mean_absolute_difference_as_percent_of_the_mean_size": 13.2, "mean_absolute_difference_in_changes_between_members_as_percent_of_their_mean_size": 46.3}}}, {"quantity": "the change of work function, in eV", "methods_and_checks": ["Plane-wave PAW DFT in VASP 6.6.1, at 0 K with no vibrations. rev-vdW-DF2 relaxed the structures, and r²SCAN+rVV10, optB88-vdW and BEEF-vdW are single points on those. These calculations missed our marks against measured monolayers, as their changes of work function are off by 69 to 87%, mostly too negative, and their energies are unchecked. A second, harder search of 55 random layers found a packing over 0.1 eV lower for 3 of them, by up to 0.3 eV (16%). It moved their changes of work function, which depend strongly on the packing, by about 0.14 eV (12%) on average, and by up to 1.6 eV."], "members": [{"member": "R–COOH → RCOO* + ½ H₂", "note": "A carboxylate has bent over, and binds through its carbon too, with two single C–O bonds. Its dipole is unlike the upright form's.", "rev-vdW-DF2": -1.62, "r²SCAN+rVV10": -1.81, "optB88-vdW": -1.55, "BEEF-vdW": -1.51}, {"member": "R–PO(OH)₂ → RPO₃H* + ½ H₂", "rev-vdW-DF2": -2.57, "r²SCAN+rVV10": -2.77, "optB88-vdW": -2.53, "BEEF-vdW": -2.48}, {"member": "R–SH → RS* + ½ H₂", "rev-vdW-DF2": -2.37, "r²SCAN+rVV10": -2.56, "optB88-vdW": -2.33, "BEEF-vdW": -2.25}], "agreement": {"margin": 0.3, "all methods": {"on_each_member's_sign": {"agree": 3, "disagree": 0}, "on_each_pair's_order": {"agree": 2, "disagree": 0, "too_close_to_tell": 1}}, "r²SCAN+rVV10 against rev-vdW-DF2": {"on_each_member's_sign": {"agree": 3, "disagree": 0}, "on_each_pair's_order": {"agree": 2, "disagree": 0, "too_close_to_tell": 1}, "mean_difference": -0.193, "mean_absolute_difference_as_percent_of_the_mean_size": 8.8, "mean_absolute_difference_in_changes_between_members_as_percent_of_their_mean_size": 1.1}, "optB88-vdW against rev-vdW-DF2": {"on_each_member's_sign": {"agree": 3, "disagree": 0}, "on_each_pair's_order": {"agree": 2, "disagree": 0, "too_close_to_tell": 1}, "mean_difference": 0.05, "mean_absolute_difference_as_percent_of_the_mean_size": 2.3, "mean_absolute_difference_in_changes_between_members_as_percent_of_their_mean_size": 3.2}, "BEEF-vdW against rev-vdW-DF2": {"on_each_member's_sign": {"agree": 3, "disagree": 0}, "on_each_pair's_order": {"agree": 2, "disagree": 0, "too_close_to_tell": 1}, "mean_difference": 0.107, "mean_absolute_difference_as_percent_of_the_mean_size": 4.9, "mean_absolute_difference_in_changes_between_members_as_percent_of_their_mean_size": 3.2}}}]}